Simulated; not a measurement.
{"material": "amorphous Si₅₉Al₃₆Ti₅ oxide", "family": "silicate, aluminate and oxynitride glasses", "design": {"Al": 36, "Mg": 0, "Sr": 0, "La": 0, "Y": 0, "Sc": 0, "Ta": 0, "Ti": 5, "nitrogen": 0}, "nominal_atomic_percent": {"Si": 20.92, "Al": 12.77, "Ti": 1.77, "O": 64.54}, "method": "One small cell of this glass, which a learned potential quenched from the melt. r²SCAN in the DFT code relaxed the atoms without spin, in a cell whose volume the potential had set, and HSE06 was run on the result. A gap lies between a cell's highest filled and lowest empty levels at Γ, so tail and defect states count. The formation energy is from the elements' crystals and O₂ and N₂ molecules, with no correction. The quench is many orders of magnitude faster than any real melt's, and the glass has no hydrogen or pores, so a deposited film may be denser or lighter. This composition may crystallise or unmix when it is really melted.", "check_against_measurements": "None of these values has been checked against measurements.", "atoms_in_the_cell": {"Al": 10, "O": 51, "Si": 16, "Ti": 2}, "shows_crystalline_order": false, "formation_energy_ev_per_atom": -2.987, "r2scan_gap_ev": 3.129, "hse06_gap_ev": 4.542, "relaxation": {"converged": true, "steps": 7, "energy_change_ev": -0.142, "largest_force_left_ev_per_angstrom": 0.043}, "structure_from_the_learned_potential": {"cubic_cell_side_angstrom": 10.364, "positions_angstrom": {"Al": [[9.352, 0.804, 7.913], [2.123, 2.31, 4.368], [1.593, 8.958, 1.997], [5.24, 8.394, 5.79], [4.527, 3.513, 2.846], [3.455, 0.822, 6.977], [2.725, 1.059, 1.654], [4.425, 7.146, 3.207], [1.276, 0.782, 9.578], [10.235, 3.959, 3.49]], "O": [[8.276, 2.485, 5.04], [10.227, 9.969, 8.921], [5.865, 3.713, 8.938], [9.027, 0.056, 4.118], [2.435, 10.178, 3.069], [2.123, 5.269, 0.714], [10.173, 7.497, 9.898], [7.046, 4.502, 0.817], [5.589, 2.092, 2.78], [6.57, 10.102, 1.958], [5.903, 8.352, 7.457], [0.332, 2.226, 4.03], [5.614, 7.57, 2.015], [1.48, 6.447, 5.643], [9.324, 4.272, 9.977], [2.209, 3.61, 5.518], [7.275, 4.978, 5.667], [2.795, 0.987, 5.241], [7.257, 9.059, 5.623], [9.657, 8.035, 5.199], [1.655, 10.196, 0.72], [9.818, 4.488, 5.216], [4.02, 9.663, 6.199], [4.568, 3.729, 0.892], [6.522, 1.908, 0.381], [4.903, 4.814, 6.794], [1.143, 5.054, 3.126], [1.962, 2.215, 0.31], [4.572, 2.139, 7.183], [4.282, 0.669, 1.016], [4.251, 8.703, 4.138], [3.78, 5.432, 2.81], [5.244, 4.112, 4.291], [8.539, 8.123, 7.918], [10.036, 1.033, 6.338], [0.718, 7.994, 7.453], [10.174, 2.028, 8.933], [2.345, 0.717, 8.249], [9.09, 6.089, 1.476], [2.918, 2.566, 2.825], [7.946, 8.281, 0.736], [8.645, 3.541, 7.46], [5.283, 6.703, 4.96], [2.527, 7.436, 2.363], [1.698, 8.966, 5.109], [0.644, 4.453, 7.954], [10.342, 8.36, 2.024], [9.14, 3.655, 2.234], [3.294, 3.989, 8.651], [7.787, 8.199, 3.301], [7.724, 0.198, 7.792]], "Si": [[5.734, 1.054, 1.577], [4.67, 3.593, 7.824], [8.409, 3.88, 5.886], [2.266, 5.79, 2.263], [8.653, 4.608, 1.049], [0.786, 7.895, 5.841], [9.498, 1.392, 4.883], [5.655, 5.135, 5.408], [9.807, 3.599, 8.625], [3.046, 9.762, 4.672], [10.006, 8.378, 8.576], [6.893, 8.526, 1.964], [8.5, 8.929, 4.516], [6.049, 3.437, 0.144], [7.329, 9.058, 7.347], [9.406, 7.589, 0.983]], "Ti": [[2.853, 3.778, 0.0], [1.136, 4.787, 6.219]]}}, "structure_relaxed_by_dft": {"cubic_cell_side_angstrom": 10.364, "positions_angstrom": {"Al": [[9.323, 0.816, 7.911], [2.123, 2.325, 4.368], [1.611, 8.937, 2.0], [5.256, 8.406, 5.78], [4.539, 3.496, 2.883], [3.474, 0.843, 6.98], [2.751, 1.024, 1.644], [4.427, 7.146, 3.199], [1.304, 0.76, 9.569], [10.215, 3.962, 3.466]], "O": [[8.264, 2.487, 4.992], [10.219, 9.994, 8.925], [5.887, 3.674, 8.934], [9.036, 0.06, 4.086], [2.454, 10.159, 3.068], [2.103, 5.224, 0.756], [10.17, 7.527, 9.899], [7.042, 4.501, 0.821], [5.643, 2.127, 2.791], [6.596, 10.11, 2.012], [5.909, 8.354, 7.444], [0.327, 2.239, 4.027], [5.631, 7.559, 2.023], [1.484, 6.474, 5.62], [9.297, 4.293, 9.932], [2.172, 3.644, 5.506], [7.221, 4.948, 5.67], [2.795, 1.001, 5.237], [7.269, 9.072, 5.615], [9.679, 8.064, 5.194], [1.687, 10.162, 0.71], [9.775, 4.5, 5.202], [4.042, 9.688, 6.191], [4.579, 3.675, 0.889], [6.548, 1.891, 0.388], [4.872, 4.873, 6.873], [1.14, 5.064, 3.169], [1.986, 2.18, 0.308], [4.571, 2.179, 7.144], [4.317, 0.657, 1.053], [4.283, 8.71, 4.134], [3.797, 5.408, 2.816], [5.142, 4.051, 4.404], [8.55, 8.156, 7.899], [10.014, 1.022, 6.327], [0.738, 8.039, 7.457], [10.156, 2.056, 8.906], [2.351, 0.711, 8.231], [9.115, 6.083, 1.461], [2.929, 2.549, 2.827], [7.946, 8.284, 0.748], [8.601, 3.501, 7.428], [5.266, 6.687, 4.975], [2.545, 7.411, 2.376], [1.732, 8.981, 5.131], [0.576, 4.483, 7.88], [10.361, 8.335, 2.026], [9.137, 3.646, 2.197], [3.303, 3.932, 8.709], [7.804, 8.178, 3.304], [7.698, 0.214, 7.782]], "Si": [[5.765, 1.066, 1.602], [4.673, 3.598, 7.848], [8.362, 3.857, 5.862], [2.283, 5.767, 2.283], [8.646, 4.613, 1.019], [0.796, 7.929, 5.849], [9.483, 1.392, 4.874], [5.595, 5.126, 5.449], [9.77, 3.608, 8.582], [3.078, 9.776, 4.678], [10.003, 8.406, 8.574], [6.898, 8.531, 1.978], [8.502, 8.94, 4.509], [6.07, 3.408, 0.139], [7.327, 9.074, 7.339], [9.401, 7.597, 0.979]], "Ti": [[2.88, 3.745, 0.05], [1.085, 4.822, 6.164]]}}, "run_times": ["a learned potential's quench at 7 K/ps in LAMMPS, 4 melts to a run, 4 runs (398 to 403 atoms): 3,906 to 4,817 s each on 4 vCPUs (AMD EPYC).", "a learned potential's quench of 6 small cells in LAMMPS (79 atoms): 207 s on 4 vCPUs (AMD EPYC).", "r²SCAN relaxation, 6 runs (79 atoms): 20 to 67 s each on 16 vCPUs (AMD EPYC, Intel Xeon).", "r²SCAN single point, 6 runs (79 atoms): 6 to 21 s each on 16 vCPUs (AMD EPYC, Intel Xeon).", "HSE06 single point, 6 runs (79 atoms): 14 to 31 s each on 16 vCPUs (AMD EPYC, Intel Xeon)."]}